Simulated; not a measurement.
{"material": "P-3m1 Pr₂O₂Se(0001) on I4/mmm Ba₂HfS₄(001)", "family": "junctions of semiconductors and insulators", "design": {"substrate": "Ba2HfS4", "film": "Pr2O2Se", "fit": 1}, "method": "One abrupt interface between two stoichiometric slabs in vacuum, at 0 K, with the film strained to the substrate. Indices are on the axes of each space group's standard setting. Each crystal was relaxed beforehand in r²SCAN+rVV10 in VASP. The learned potential PET-MAD ranked its faces and endings, and with D3 chose the arrangement, and but for magnetic metals and some other magnets set the film's thinning and inner displacements and each slab's far face, which DFT holds as they are. r²SCAN+rVV10 in our DFT code (PAW, 480 eV, dipole correction) relaxed up to 6 Å on each side of the interface, and the same atoms of each slab alone, for up to three pairs of endings. The values are those of the pair with the highest work of separation less the cost of its two cuts, which is the potential's less what the bare slabs gain in DFT. Band edges are those of the unstrained bulk crystals in HSE06, plus any spin–orbit shift from r²SCAN in VASP, lined up by the atoms' potentials in each slab's middle, and followed to the interface along any field there.", "check_against_measurements": {"summary": "The valence offsets were compared with published measurements on 103 pairs, whatever face was measured, and the conduction offsets on 40, many of them derived from measured gaps. They were 0.91 and 0.93 eV off (root mean square). Half of the valence offsets were within 0.38 eV, but 19 missed by over 1 eV, and the worst by 3.9 eV. Sorted afterwards, those with a face that is said to be made neutral by a partly filled plane, or with a warning of a field, did no better than predicting no change, and those with a gap of over 6 eV were about 1.2 eV off. The work and the dipole are unchecked. About a fifth of the library was added after this comparison: most of its magnets, ordered alloys and semimetals, every crystal of over 24 atoms, and those with Pr, Nd or a noble gas.", "properties": {"valence offset": {"bar": "missed, with a mean error in a change of 0.92 eV, against a bar of 0.35 and 1.76 for predicting no change", "least_change_taken_as_resolved": "0.95 eV"}, "conduction offset": {"bar": "missed, with a mean error in a change of 0.70 eV, against a bar of 0.35 and 1.42 for predicting no change", "least_change_taken_as_resolved": "0.95 eV"}}}, "known_limit": "Our DFT code often warns that a k-mesh, which is shifted off Γ, lacks the crystal's symmetry. For 107 bulk crystals with that warning, the HSE06 gaps were within 0.1 eV of VASP's. Its effect on the slabs is untested.", "warnings": ["The 4f electrons of Pr are held in the core, as for a trivalent atom, by pslibrary's PAW files with an added f projector that was set by agreement with VASP.", "In real Pr₂O₂Se, 4f levels can lie inside this gap, which may then be narrower, and neither code has them.", "Nothing tests how far the two crystals would react in time, or whether this interface could be grown. Other faces, endings or oxygen contents can give very different values."], "substrate": {"formula": "Ba2HfS4", "space_group": "I4/mmm", "lattice_lengths_A": [4.922, 4.922, 15.737], "face": "(001)", "cells_in_the_ending": 1, "outer_planes_before_relaxing": "S, Ba at 0.3 Å, HfS₂ at 2.6 Å", "on_the_relaxed_bare_face": "each element's outermost atom lies at a depth of 0.0 Å for S, 0.4 Å for Ba and 2.5 Å for Hf", "hse06_gap_eV": 1.62, "r2scan_rvv10_gap_without_spin_orbit_coupling_eV": 1.15, "spin_orbit_coupling_included": true, "bare_ionisation_energy_eV": 4.9, "bare_electron_affinity_eV": 3.27}, "film": {"formula": "Pr2O2Se", "space_group": "P-3m1", "lattice_lengths_A": [4.028, 4.028, 7.082], "face": "(0001)", "cells_in_the_ending": 1, "outer_planes_before_relaxing": "O, Pr at 0.6 Å, Se at 2.7 Å", "on_the_relaxed_bare_face": "each element's outermost atom lies at a depth of 0.0 Å for O, 0.6 Å for Pr and 2.6 Å for Se", "note": "The lattice lengths are the unstrained crystal's, and the bare levels the strained film's.", "hse06_gap_eV": 3.0, "r2scan_rvv10_gap_without_spin_orbit_coupling_eV": 2.47, "spin_orbit_coupling_included": true, "bare_ionisation_energy_eV": 4.82, "bare_electron_affinity_eV": 1.82}, "fit": "5 cells of Pr₂O₂Se(0001) on 3 of Ba₂HfS₄(001), with [1-100] along [1-10], in 72.7 Å² and 138 atoms; the film is strained by +3.7% and −0.2% in the plane and −1.4% along its normal", "values": {"valence_offset_eV": 0.31, "conduction_offset_eV": 1.69, "work_of_separation_J_per_m2": 0.7, "shortest_distance_across_A": 2.57, "interface_dipole_eV": 0.23, "alignment": "staggered (type II), with the lower conduction edge in Ba₂HfS₄ and the higher valence edge in Pr₂O₂Se"}, "standard_errors": {}, "definitions": {"valence_offset_eV": "The film's valence edge less the substrate's.", "conduction_offset_eV": "The film's conduction edge less the substrate's.", "work_of_separation_J_per_m2": "The energy to part the interface into two relaxed slabs, with the film still strained.", "shortest_distance_across_A": "The shortest distance between an atom of the substrate and one of the film.", "interface_dipole_eV": "How far joining raises the film's levels against the substrate's, from where a common vacuum level puts them."}, "search": ["the learned potential PET-MAD, with D3's dispersion, relaxed 32 placings, and has a work of separation of 0.74 J/m² for this one", "Ba₂HfS₄ ends, before relaxing and in one cell of its face, in S, Ba at 0.3 Å, HfS₂ at 2.6 Å", "Pr₂O₂Se ends, before relaxing and in one cell of its face, in O, Pr at 0.6 Å, Se at 2.7 Å", "the potential has no spin, and was given La in place of Pr"], "other_endings": [], "bonding": "shortest distance across 2.57 Å (O–Ba, the film's atom first); contacts within 1.17 times their covalent radii and 0.7 Å of both atoms' shortest: O–Ba 4.1 per nm² at 2.57–2.77 Å, Pr–S 4.1 per nm² at 2.94–3.19 Å", "structure": {"cell_A": [[4.922, 4.922, 0.0], [-9.844, 4.922, 0.0], [0.0, 0.0, 56.0]], "symbols": "S Ba Hf S S Ba S S Ba Hf S S Ba S S Ba Hf S S Ba S S Ba Hf S S Ba S S Ba Hf S S Ba S S Ba Hf S S Ba S S Ba Hf S S Ba S S Ba Hf S S Ba S S Ba Hf S S Ba S O Pr Se Pr O O Pr Se Pr O O Pr Se Pr O O Pr Se Pr O O Pr Se Pr O O Pr Se Pr O O Pr Se Pr O O Pr Se Pr O O Pr Se Pr O O Pr Se Pr O O Pr Se Pr O O Pr Se Pr O O Pr Se Pr O O Pr Se Pr O O Pr Se Pr O", "substrate_atoms": 63, "positions_from_the_learned_potential_A": [[-4.93, 4.92, 6.68], [-2.46, 7.38, 7.1], [-4.92, 4.92, 9.2], [-7.38, 4.92, 9.24], [-4.92, 2.46, 9.24], [-2.46, 7.38, 11.48], [-4.92, 4.92, 11.8], [-2.46, 7.38, 14.55], [-4.92, 4.92, 14.87], [-2.46, 7.38, 17.11], [-0.0, 7.38, 17.11], [-7.38, 4.92, 17.11], [-4.92, 4.92, 19.35], [-2.46, 7.38, 19.66], [-4.92, 4.92, 22.42], [-2.46, 7.38, 22.74], [-4.92, 4.92, 25.0], [-2.46, 4.91, 25.09], [-4.92, 7.39, 24.89], [-2.72, 7.52, 27.2], [-4.98, 5.19, 27.54], [-4.93, 9.84, 6.68], [-7.38, 7.38, 7.1], [-4.92, 9.84, 9.2], [2.46, 4.92, 9.24], [-4.92, 7.38, 9.24], [2.46, 2.46, 11.48], [4.92, 4.92, 11.8], [2.46, 2.46, 14.55], [4.92, 4.92, 14.87], [2.46, 2.46, 17.11], [-4.92, 7.38, 17.11], [2.46, 4.92, 17.11], [0.0, 0.0, 19.35], [2.46, 2.46, 19.66], [4.92, 4.92, 22.42], [2.46, 2.46, 22.74], [4.91, 4.92, 24.9], [-7.39, 4.89, 24.96], [-0.0, 2.45, 24.89], [-7.4, 7.33, 27.06], [4.86, 4.93, 27.52], [-0.0, 4.92, 6.68], [-2.46, 2.46, 7.1], [0.0, 4.92, 9.2], [-2.46, 4.92, 9.24], [0.0, 2.46, 9.24], [-2.46, 2.46, 11.48], [-0.0, 4.92, 11.8], [-2.46, 2.46, 14.55], [-0.0, 4.92, 14.87], [-2.46, 2.46, 17.11], [-0.0, 2.46, 17.11], [-2.46, 4.92, 17.11], [0.0, 4.92, 19.35], [-2.46, 2.46, 19.66], [-0.0, 4.92, 22.42], [-2.46, 2.46, 22.74], [-0.0, 4.91, 24.99], [2.46, 4.93, 24.88], [-0.04, 7.38, 25.15], [-2.38, 2.27, 27.14], [0.24, 4.68, 27.52], [1.54, 4.65, 49.32], [-0.76, 5.31, 48.78], [-0.1, 3.01, 46.71], [1.55, 4.66, 44.64], [-0.74, 5.33, 44.04], [1.54, 4.65, 42.28], [-0.75, 5.31, 41.68], [-0.09, 3.02, 39.67], [1.55, 4.66, 37.66], [-0.74, 5.33, 37.06], [1.54, 4.65, 35.3], [-0.75, 5.3, 34.68], [-0.04, 2.94, 32.52], [1.34, 4.83, 30.35], [-0.86, 5.47, 30.28], [-1.41, 7.61, 49.32], [-3.71, 8.26, 48.78], [-3.05, 5.97, 46.71], [-1.4, 7.61, 44.64], [-3.69, 8.28, 44.04], [-1.42, 7.6, 42.28], [-3.7, 8.27, 41.68], [-3.04, 5.97, 39.67], [-1.4, 7.61, 37.66], [-3.69, 8.28, 37.06], [-1.42, 7.6, 35.3], [-3.71, 8.29, 34.67], [-3.08, 6.04, 32.75], [-1.31, 7.64, 30.85], [-3.42, 8.08, 29.84], [-2.4, 3.67, 49.32], [-4.7, 4.32, 48.78], [-4.03, 2.03, 46.71], [-2.39, 3.68, 44.64], [-4.67, 4.35, 44.04], [-2.4, 3.66, 42.28], [-4.68, 4.33, 41.68], [-4.03, 2.03, 39.67], [-2.39, 3.68, 37.66], [-4.67, 4.35, 37.06], [-2.4, 3.66, 35.3], [-4.69, 4.33, 34.69], [-3.96, 1.99, 32.74], [-2.44, 3.78, 30.77], [-4.64, 4.32, 30.4], [0.56, 0.72, 49.32], [-1.74, 1.37, 48.78], [3.84, 4.0, 46.71], [0.57, 0.72, 44.64], [-1.72, 1.39, 44.04], [0.55, 0.71, 42.28], [-1.73, 1.38, 41.68], [3.85, 4.0, 39.67], [0.57, 0.72, 37.66], [-1.72, 1.39, 37.06], [0.55, 0.71, 35.3], [-1.71, 1.37, 34.66], [3.83, 4.01, 32.42], [-9.08, 5.44, 30.32], [-2.4, 1.72, 29.68], [-5.35, 6.62, 49.32], [2.19, 2.35, 48.78], [-6.99, 4.98, 46.71], [-5.34, 6.63, 44.64], [2.22, 2.38, 44.04], [-5.35, 6.62, 42.28], [2.21, 2.36, 41.68], [-6.98, 4.99, 39.67], [-5.34, 6.63, 37.66], [2.22, 2.38, 37.06], [-5.35, 6.62, 35.3], [2.21, 2.38, 34.65], [-7.02, 5.06, 32.63], [-5.27, 6.51, 30.43], [-7.51, 6.94, 29.67]], "relaxed_positions_A": [[-4.93, 4.92, 6.68], [-2.46, 7.38, 7.1], [-4.92, 4.92, 9.2], [-7.38, 4.92, 9.24], [-4.92, 2.46, 9.24], [-2.46, 7.38, 11.48], [-4.92, 4.92, 11.8], [-2.46, 7.38, 14.55], [-4.92, 4.92, 14.87], [-2.46, 7.38, 17.11], [0.0, 7.38, 17.11], [-7.38, 4.92, 17.11], [-4.92, 4.92, 19.35], [-2.46, 7.38, 19.66], [-4.92, 4.92, 22.42], [-2.46, 7.38, 22.74], [-4.92, 4.92, 25.02], [-2.46, 4.9, 25.09], [-4.92, 7.4, 24.89], [-2.73, 7.52, 27.25], [-5.02, 5.23, 27.54], [-4.93, 9.84, 6.68], [-7.38, 7.38, 7.1], [-4.92, 9.84, 9.2], [2.46, 4.92, 9.24], [-4.92, 7.38, 9.24], [2.46, 2.46, 11.48], [4.92, 4.92, 11.8], [2.46, 2.46, 14.55], [4.92, 4.92, 14.87], [2.46, 2.46, 17.11], [-4.92, 7.38, 17.11], [2.46, 4.92, 17.11], [0.0, 0.0, 19.35], [2.46, 2.46, 19.66], [4.92, 4.92, 22.42], [2.46, 2.46, 22.74], [4.91, 4.92, 24.91], [-7.39, 4.9, 24.95], [-0.01, 2.45, 24.9], [-7.42, 7.33, 27.1], [4.88, 4.95, 27.54], [-0.0, 4.92, 6.68], [-2.46, 2.46, 7.1], [0.0, 4.92, 9.2], [-2.46, 4.92, 9.24], [0.0, 2.46, 9.24], [-2.46, 2.46, 11.48], [0.0, 4.92, 11.8], [-2.46, 2.46, 14.55], [0.0, 4.92, 14.87], [-2.46, 2.46, 17.11], [0.0, 2.46, 17.11], [-2.46, 4.92, 17.11], [0.0, 4.92, 19.35], [-2.46, 2.46, 19.66], [0.0, 4.92, 22.42], [-2.46, 2.46, 22.74], [-0.0, 4.91, 25.02], [2.47, 4.93, 24.88], [-0.04, 7.38, 25.15], [-2.38, 2.24, 27.21], [0.26, 4.69, 27.54], [1.52, 4.62, 49.24], [-0.78, 5.28, 48.71], [-0.12, 2.98, 46.64], [1.52, 4.63, 44.57], [-0.76, 5.3, 43.97], [1.51, 4.62, 42.21], [-0.77, 5.28, 41.61], [-0.11, 2.99, 39.6], [1.52, 4.63, 37.59], [-0.76, 5.3, 36.99], [1.51, 4.62, 35.23], [-0.77, 5.28, 34.64], [-0.05, 2.91, 32.52], [1.34, 4.77, 30.38], [-0.9, 5.41, 30.27], [-1.44, 7.58, 49.24], [-3.74, 8.23, 48.71], [-3.07, 5.94, 46.64], [-1.43, 7.58, 44.57], [-3.71, 8.25, 43.97], [-1.44, 7.57, 42.21], [-3.72, 8.24, 41.61], [-3.07, 5.94, 39.6], [-1.43, 7.58, 37.59], [-3.71, 8.25, 36.99], [-1.44, 7.57, 35.23], [-3.74, 8.25, 34.62], [-3.11, 6.0, 32.74], [-1.35, 7.58, 30.88], [-3.46, 8.07, 29.87], [-2.42, 3.64, 49.24], [-4.72, 4.29, 48.71], [-4.06, 2.0, 46.64], [-2.41, 3.65, 44.57], [-4.7, 4.31, 43.97], [-2.43, 3.63, 42.21], [-4.71, 4.3, 41.61], [-4.05, 2.0, 39.6], [-2.41, 3.65, 37.59], [-4.7, 4.31, 36.99], [-2.43, 3.63, 35.23], [-4.71, 4.3, 34.64], [-3.99, 1.94, 32.72], [-2.46, 3.72, 30.82], [-4.66, 4.25, 30.37], [0.53, 0.68, 49.24], [-1.77, 1.34, 48.71], [3.82, 3.97, 46.64], [0.54, 0.69, 44.57], [-1.75, 1.36, 43.97], [0.53, 0.68, 42.21], [-1.76, 1.35, 41.61], [3.82, 3.97, 39.6], [0.54, 0.69, 37.59], [-1.75, 1.36, 36.99], [0.53, 0.68, 35.23], [-1.73, 1.34, 34.61], [3.81, 3.99, 32.41], [-9.13, 5.43, 30.34], [-2.3, 1.66, 29.72], [-5.37, 6.59, 49.24], [2.17, 2.32, 48.71], [-7.01, 4.95, 46.64], [-5.37, 6.6, 44.57], [2.19, 2.35, 43.97], [-5.38, 6.59, 42.21], [2.18, 2.33, 41.61], [-7.01, 4.95, 39.6], [-5.37, 6.6, 37.59], [2.19, 2.35, 36.99], [-5.38, 6.59, 35.23], [2.18, 2.35, 34.6], [-7.04, 5.03, 32.6], [-5.29, 6.49, 30.46], [-7.55, 7.01, 29.71]], "largest_force_eV_per_A": 0.029}, "run_times": ["structure search with the learned potential PET-MAD and D3 (138 atoms): 128 s on 16 vCPUs (AMD EPYC).", "r²SCAN+rVV10 potentials and edges of a bulk crystal in our DFT code, 2 runs (5 to 7 atoms): 7 to 10 s each on 16 vCPUs (AMD EPYC).", "HSE06 band edges of a bulk crystal in our DFT code (7 atoms): 9 s on 16 vCPUs (AMD EPYC).", "HSE06 band edges of a bulk crystal in our DFT code (5 atoms): 22 s on 16 vCPUs (AMD EPYC).", "r²SCAN+rVV10 relaxation of a slab in our DFT code, 3 runs (63 to 138 atoms): 55 to 697 s each on 16 vCPUs (AMD EPYC).", "r²SCAN+rVV10 single point of a slab in our DFT code, 3 runs (63 to 138 atoms): 24 to 198 s each on 16 vCPUs (Intel Xeon)."]}